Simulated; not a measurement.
{"formula": "CsTlTiSe3", "space_group": "C2/m", "property": "orbital make-up of the electronic states", "method": {"name": "r²SCAN+rVV10, with Löwdin's projections of the states", "program": "our DFT code", "known_error": "In our tests on 61 crystals, our DFT code and VASP agreed within 0.05 eV on a centre and 1 point on a share nine times in ten, but another choice of orbitals often changes a share by 10 to 60% of itself, and typically moves a centre by 0.1 eV, or by 0.3 for an early metal's d and 0.7 for a metal's p."}, "notes": ["Our DFT code projects the states on free atoms' orbitals, made orthogonal by Löwdin's method, and our own script averages over energy, so counts and shares are approximate.", "A shell's centre is the mean energy of the middle 80% of its filled states, over all its element's atoms, and its marks are the means around their 10% and 90% points. Its count includes its share of the bonds, so a formally empty shell has one too.", "Energies are from the valence-band top, and states are counted down to −17 eV. A shell may have gaps between its marks, so its centre is a mean and needn't be a level. Weight in a distant band can pull a mark far out, and the centre too.", "The shares of the highest filled and the lowest empty state are means over any states that are degenerate with them. Those within 0.3 eV can differ, since a flatter band nearby can outweigh that state.", "The rest of the states lies in shells that aren't named, such as most elements' outer s, or in no orbital, as between the atoms. Most metals' empty p shells aren't projected on, so their neighbours' counts and shares take in part of that weight.", "The empty d shell of Cs isn't projected on, so the other atoms' shares take in part of that weight.", "These states are calculated without spin–orbit coupling, which would split Cs 5p, Se 4p and Tl 6p.", "The remaining notes are on the crystal's structure and ground state.", "The gap in r²SCAN+rVV10 is typically 20 to 30% too narrow, by our tests."], "structure": {"cell": {"a": 13.742, "b": 7.158, "c": 10.118, "beta": 124.74}, "sites": [["Cs", "4i", 0.2011, 0, 0.8303], ["Tl", "4i", 0.3944, 0, 0.6069], ["Ti", "4i", 0.1175, 0, 0.1865], ["Se", "4g", 0, 0.2528, 0], ["Se", "4i", 0.1196, 0, 0.4187], ["Se", "4i", 0.313, 0, 0.2599]], "relaxed_in": "r²SCAN+rVV10", "starting_structure": "a guess, made by putting other elements into another crystal's structure, and relaxing or resizing it with learned potentials"}, "values": {"filled_shells": {"Cs 5p": {"electrons_per_atom": 6.0, "centre_eV": -7.5, "lower_mark_eV": -7.6, "upper_mark_eV": -7.4}, "Tl 6s": {"electrons_per_atom": 1.9, "centre_eV": -3.66, "lower_mark_eV": -4.6, "upper_mark_eV": -0.3}, "Tl 6p": {"electrons_per_atom": 1.0, "centre_eV": null, "lower_mark_eV": null, "upper_mark_eV": -0.4}, "Ti 3d": {"electrons_per_atom": 2.7, "centre_eV": -1.48, "lower_mark_eV": null, "upper_mark_eV": -0.5}, "Se 4p": {"electrons_per_atom": 4.7, "centre_eV": -1.31, "lower_mark_eV": -2.9, "upper_mark_eV": -0.2}}, "shares_within_0.3_eV_of_the_valence_band_top_percent": {"Se 4p": 79, "Tl 6s": 9, "Ti 3d": 6, "Tl 6p": 3, "the rest": 3}, "shares_within_0.3_eV_of_the_conduction_band_bottom_percent": {"Ti 3d": 83, "Se 4p": 6, "Tl 6p": 3, "the rest": 8}, "shares_of_the_highest_filled_state_percent": {"Se 4p": 70, "Tl 6s": 17, "Ti 3d": 7, "Tl 6p": 4, "the rest": 2}, "shares_of_the_lowest_empty_state_percent": {"Ti 3d": 85, "Se 4p": 6, "Tl 6p": 1, "the rest": 7}}, "ground_state": {"method": "r²SCAN+rVV10", "program": "our DFT code", "energy_above_hull_meV_per_atom": 25, "magnetic_order": "none"}, "notes_on_the_results": {"notes": ["Part of Tl 6p lies far down, among the s bands, which pull its lower mark down to −11.5 eV, and can pull its centre too, which comes out at −2.89 eV, so neither is given as a value.", "Part of Ti 3d lies far down, among the s bands, which pull its lower mark down to −5.2 eV, so that isn't given as a value.", "The highest energy at which Cs 5p holds most of the states is −7.35 eV, and the next band begins 2.70 eV above that."]}, "run_times": {"this_property": ["Our DFT code, r²SCAN+rVV10 single point with density of states (12 atoms, 4×4×4 k-mesh, 9×9×9 k-mesh for the density of states): 37 s on 16 vCPUs (AMD EPYC)."]}}